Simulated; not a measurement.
{"formula": "W2Zn9Ga3", "space_group": "P-3m1", "property": "plasma frequency and Fermi velocity", "method": {"name": "r²SCAN", "program": "The DFT code and BoltzTraP2 26.3.1", "known_error": "In our tests on 28 metals, its plasma frequencies missed the measured ones by 13% in the median and were mostly too high, most of all in the magnets Fe and FeSn, at 1.7 and 2.6 times the measured."}, "notes": ["BoltzTraP2 interpolated the bands from 2214 irreducible k-points. The sums over the Fermi surface are at 300 K, without spin–orbit coupling. The plasma frequency is Drude's, unscreened. All electrons are taken to have one mean free path λ, which isn't calculated. Correlations that make electrons heavier are left out."], "values": {"plasma_frequency_eV": 4.28, "rms_fermi_velocity_1e5_m_per_s": 6.98, "resistivity_times_mean_free_path_1e-16_ohm_m2": 19.4, "lowest_plasma_frequency_eV": 4.24, "highest_plasma_frequency_eV": 4.34, "resistivity_times_mean_free_path_along_best_axis_1e-16_ohm_m2": 18.8, "resistivity_times_mean_free_path_along_worst_axis_1e-16_ohm_m2": 19.7}, "structure": {"cell": {"a": 5.42, "c": 8.684}, "sites": [["W", "2d", "1/3", "2/3", 0.26], ["Zn", "3e", 0.5, 0, 0], ["Zn", "6i", 0.1595, 0.8405, 0.7589], ["Ga", "3f", 0.5, 0, 0.5]], "relaxed_in": "r²SCAN", "starting_structure": "a guess, made by putting other elements into another crystal's structure, and relaxing or resizing it with learned potentials"}, "ground_state": {"method": "r²SCAN", "program": "dft", "energy_above_hull_meV_per_atom": 0, "magnetic_order": "none"}, "notes_on_the_results": {"notes": ["The plasma frequency is 4.24 eV in the ab plane and 4.34 along c, with a root mean square of 4.28. On their own k-mesh, these sums have 0.23 states per eV and atom at the Fermi level.", "The resistivity times λ is 19.7 × 10⁻¹⁶ Ω m² in the ab plane and 18.8 along c, with a harmonic mean of 19.4."]}, "run_times": {"this_property": ["r²SCAN single point with band energies, 10 runs (14 atoms, 243 k-points): from 8 s (bands at 54 k-points) to 44 s (bands at 1,107 k-points) on 16 vCPUs (AMD EPYC), summing to 4.1 min.", "BoltzTraP2, band interpolation and Boltzmann transport, 5 runs (14 atoms, 5 bands): from 6 s (54 irreducible k-points) to 44 s (2,214 irreducible k-points) on 4 vCPUs (AMD EPYC), summing to 74 s.", "Together these used 70 vCPU-minutes."]}}